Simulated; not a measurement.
{"material": "P-31m Ta₂N(10-10) on Pm-3m K₃OI(110)", "family": "metals on semiconductors and insulators", "design": {"substrate": "K3OI", "film": "Ta2N", "fit": 1}, "method": "One abrupt interface between two stoichiometric slabs in vacuum, at 0 K, with the film strained to the substrate. Indices are on the axes of each space group's standard setting. Each crystal was relaxed beforehand in r²SCAN+rVV10 in VASP. The learned potential PET-MAD ranked its faces and endings, and with D3 chose the arrangement, and but for magnetic metals and some other magnets set the film's thinning and inner displacements and each slab's far face, which DFT holds as they are. r²SCAN+rVV10 in our DFT code (PAW, 480 eV, dipole correction) relaxed up to 6 Å on each side of the interface, and the same atoms of each slab alone, for up to three pairs of endings. The values are those of the pair with the highest work of separation less the cost of its two cuts, which is the potential's less what the bare slabs gain in DFT. Band edges are those of the unstrained bulk crystals in HSE06, plus any spin–orbit shift from r²SCAN in VASP, lined up by the atoms' potentials in each slab's middle, and followed to the interface along any field there.", "check_against_measurements": {"summary": "The barriers were compared with published measurements on 249 pairs, whatever face was measured and with a pair's two barriers related by its measured gap, and were 0.45 eV off for electrons and 0.53 for holes (root mean square), with the largest misses on wide gaps. Their differences between two substrates under one metal beat predicting none, though for electrons only narrowly without the gaps of over 5 eV, but those between two metals on one substrate didn't: they were 0.44 eV off against 0.38, though 70% of those measured at 0.2 eV or more had the right sign. The works were compared with those of 62 pairs, mostly from liquid drops on ceramics or glass and then raised by 28% (the median by which the solid metals' calculated surface energies exceed their liquids' measured surface tensions), and were 0.76 J/m² too high on average, most of all on nitrides, SiC and diamond, and their differences were worse than predicting none (1.04 against 0.54 J/m²). The dipole is unchecked. Where two metals' barriers were calculated to differ by 0.65 eV or more, the measured difference was typically a third of that, so a ranking of metals is the calculation's, and may not hold in real contacts. The 25 electron barriers that were calculated at 0.6 eV or less, with 1.5 eV or more for holes, were 0.5 eV too low on average. About a fifth of the library was added after this comparison: most of its magnets, ordered alloys and semimetals, every crystal of over 24 atoms, and those with Pr, Nd or a noble gas. Eleven electron barriers with those metals, seven of them Cr's, were then 0.77 eV off, or 0.43 without Cr on BN, which was 2.2 eV too low. Three more were stopped unfinished.", "properties": {"electron barrier": {"bar": "missed, with an error in a change of substrate of 0.63 eV, against a bar of 0.40 and 1.31 for predicting no change", "least_change_taken_as_resolved": "0.65 eV"}, "hole barrier": {"bar": "missed, with an error in a change of substrate of 0.80 eV, against a bar of 0.40 and 1.71 for predicting no change", "least_change_taken_as_resolved": "0.8 eV"}}, "failed": {"a barrier's change between two metals on one substrate": "an error of 0.44 eV, against a bar of 0.40 and 0.38 for predicting no change", "work of separation": "an error in a change of 1.04 J/m², against a bar of 0.45 and 0.54 for predicting no change"}}, "known_limit": "Against measurements of liquid metals on crystals with a gap, this method's works of separation did worse than predicting no change. They are those of ideal, clean faces, and can be many times the measured ones, above all on diamond, SiC and nitrides.", "warnings": ["Nothing tests how far the two crystals would react in time, or whether this interface could be grown. Other faces, endings or oxygen contents can give very different values."], "caution": "Some of these results are doubtful; see the notes after them.", "substrate": {"formula": "K3OI", "space_group": "Pm-3m", "lattice_lengths_A": [5.258, 5.258, 5.258], "face": "(110)", "cells_in_the_ending": 1, "outer_planes_before_relaxing": "K, KOI at 1.9 Å (the cut goes through a plane of K₂, and leaves it partly filled, with K)", "on_the_relaxed_bare_face": "each element's outermost atom lies at a depth of 0.0 Å for K, 1.5 Å for I and 1.6 Å for O", "hse06_gap_eV": 2.36, "r2scan_rvv10_gap_without_spin_orbit_coupling_eV": 1.57, "spin_orbit_coupling_included": true, "bare_ionisation_energy_eV": 2.09, "bare_electron_affinity_eV": -0.26}, "film": {"formula": "Ta2N", "space_group": "P-31m", "lattice_lengths_A": [5.279, 5.279, 4.923], "face": "(10-10)", "cells_in_the_ending": 1, "outer_planes_before_relaxing": "Ta₂N, Ta₂N at 1.5 Å", "on_the_relaxed_bare_face": "each element's outermost atom lies at a depth of 0.0 Å for N and 0.1 Å for Ta", "note": "The lattice lengths are the unstrained crystal's, and the bare levels the strained film's.", "bare_work_function_eV": 4.27}, "fit": "3 cells of Ta₂N(10-10) on 2 of K₃OI(110), with [1-210] along [001], in 78.2 Å² and 131 atoms; the film is strained by +0.7% and −0.4% in the plane and −0.1% along its normal", "values": {"electron_barrier_eV": -0.0, "hole_barrier_eV": 2.36, "work_of_separation_J_per_m2": 1.27, "shortest_distance_across_A": 1.83, "interface_dipole_eV": 4.54}, "standard_errors": {"electron_barrier_eV": 0.09, "hole_barrier_eV": 0.09, "interface_dipole_eV": 0.09}, "definitions": {"electron_barrier_eV": "The substrate's conduction edge less the Fermi level.", "hole_barrier_eV": "The Fermi level less the substrate's valence edge.", "work_of_separation_J_per_m2": "The energy to part the interface into two relaxed slabs, with the film still strained.", "shortest_distance_across_A": "The shortest distance between an atom of the substrate and one of the film.", "interface_dipole_eV": "How far joining raises the film's levels against the substrate's, from where a common vacuum level puts them.", "standard_errors": "Rough allowances for tied endings, a field in a slab, charge in r²SCAN's bands or a semimetal's gap on the k-mesh. They aren't statistical, and leave out the method's own error."}, "search": ["the learned potential PET-MAD, with D3's dispersion, relaxed 32 placings, and has a work of separation of 1.26 J/m² for this one", "K₃OI ends, before relaxing and in one cell of its face, in K, KOI at 1.9 Å (the cut goes through a plane of K₂, and leaves it partly filled, with K)", "Ta₂N ends, before relaxing and in one cell of its face, in Ta₂N, Ta₂N at 1.5 Å"], "other_endings": [], "bonding": "shortest distance across 1.83 Å (Ta–O, the film's atom first); contacts within 1.17 times their covalent radii and 0.7 Å of both atoms' shortest: Ta–O 1.3 per nm² at 1.83 Å, N–K 3.8 per nm² at 2.89–3.16 Å, Ta–I 2.6 per nm² at 3.00–3.06 Å, Ta–K 6.4 per nm² at 3.41–4.04 Å", "structure": {"cell_A": [[5.258, 0.0, 0.0], [0.0, 14.872, 0.0], [0.0, 0.0, 46.08]], "symbols": "K K O I K K K O I K K K O I K K K O I K K K O I K K K O I K K K O I K K K O I K K K O I K K K O I K Ta Ta N Ta Ta N Ta Ta N Ta Ta N Ta Ta N Ta Ta N Ta Ta N Ta Ta N Ta Ta N Ta Ta N Ta Ta N Ta Ta N Ta Ta N Ta Ta N Ta Ta N Ta Ta N Ta Ta N Ta Ta N Ta Ta N Ta Ta N Ta Ta N Ta Ta N Ta Ta N Ta Ta N Ta Ta N Ta Ta N Ta Ta N", "substrate_atoms": 50, "positions_from_the_learned_potential_A": [[2.63, 5.53, 6.79], [0.0, 3.36, 8.35], [2.62, 3.78, 8.41], [0.0, 14.63, 8.37], [2.62, 1.71, 10.04], [2.63, 5.49, 10.34], [0.0, 0.0, 12.06], [2.63, 0.0, 12.06], [0.0, 3.72, 12.06], [2.63, 5.58, 13.92], [2.63, 1.86, 13.92], [0.0, 3.72, 15.78], [2.63, 3.72, 15.78], [0.0, 0.0, 15.78], [2.63, 1.86, 17.64], [2.63, 5.58, 17.64], [0.02, 0.06, 19.26], [2.64, 14.87, 19.47], [0.01, 3.75, 19.46], [2.67, 5.31, 21.34], [2.62, 2.03, 21.28], [5.21, 3.44, 24.16], [2.59, 3.68, 23.39], [5.25, 0.23, 22.58], [2.24, 5.91, 24.7], [2.63, 12.96, 6.79], [0.0, 10.8, 8.35], [2.62, 11.21, 8.41], [0.0, 7.2, 8.37], [2.62, 9.15, 10.04], [2.63, 12.92, 10.34], [0.0, 7.44, 12.06], [2.63, 7.44, 12.06], [0.0, 11.15, 12.06], [2.63, 13.01, 13.92], [2.63, 9.3, 13.92], [0.0, 11.15, 15.78], [2.63, 11.15, 15.78], [0.0, 7.44, 15.78], [2.63, 9.3, 17.64], [2.63, 13.01, 17.64], [5.26, 7.39, 19.41], [2.62, 7.44, 19.69], [0.0, 11.1, 19.64], [2.68, 13.23, 21.33], [2.57, 9.24, 21.42], [0.6, 12.72, 24.82], [3.22, 13.22, 25.22], [4.09, 9.51, 24.64], [2.5, 1.13, 24.67], [3.12, 13.52, 39.14], [4.96, 0.72, 39.15], [1.41, 14.55, 39.29], [2.31, 0.95, 37.78], [0.52, 13.29, 37.77], [4.04, 12.08, 37.85], [4.9, 0.94, 36.25], [3.18, 13.3, 36.25], [1.41, 14.56, 36.25], [0.54, 13.31, 34.72], [2.28, 0.93, 34.72], [4.04, 14.56, 34.73], [4.92, 0.94, 33.2], [3.16, 13.3, 33.21], [1.41, 12.08, 33.21], [2.28, 0.93, 31.68], [0.54, 13.31, 31.68], [4.03, 14.54, 31.68], [3.17, 13.28, 30.16], [4.91, 0.94, 30.19], [1.42, 14.54, 30.14], [2.28, 0.98, 28.63], [0.5, 13.27, 28.62], [4.0, 12.09, 28.53], [4.93, 0.75, 27.33], [3.09, 13.46, 27.04], [1.38, 14.59, 27.14], [3.12, 3.6, 39.14], [4.96, 5.68, 39.15], [1.41, 4.64, 39.29], [2.31, 5.9, 37.78], [0.52, 3.38, 37.77], [4.04, 2.16, 37.85], [4.9, 5.9, 36.25], [3.18, 3.38, 36.25], [1.41, 4.64, 36.25], [0.54, 3.39, 34.72], [2.28, 5.89, 34.72], [4.04, 4.64, 34.73], [4.92, 5.9, 33.2], [3.16, 3.39, 33.21], [1.41, 2.16, 33.21], [2.28, 5.9, 31.69], [0.54, 3.39, 31.69], [4.04, 4.64, 31.7], [3.17, 3.39, 30.19], [4.91, 5.9, 30.19], [1.42, 4.64, 30.16], [2.31, 5.91, 28.64], [0.52, 3.37, 28.63], [4.02, 2.2, 28.62], [4.94, 5.67, 27.31], [3.13, 3.6, 27.25], [1.4, 4.65, 27.1], [3.12, 8.56, 39.14], [4.96, 10.64, 39.15], [1.41, 9.59, 39.29], [2.31, 10.86, 37.78], [0.52, 8.33, 37.77], [4.04, 7.12, 37.85], [4.9, 10.86, 36.25], [3.18, 8.34, 36.25], [1.41, 9.6, 36.25], [0.54, 8.35, 34.72], [2.28, 10.85, 34.72], [4.04, 9.6, 34.73], [4.92, 10.85, 33.2], [3.16, 8.35, 33.21], [1.41, 7.12, 33.21], [2.28, 10.86, 31.68], [0.54, 8.36, 31.7], [4.04, 9.6, 31.69], [3.18, 8.34, 30.18], [4.9, 10.86, 30.16], [1.42, 9.6, 30.16], [2.27, 10.88, 28.63], [0.54, 8.32, 28.66], [4.05, 7.12, 28.62], [4.95, 10.57, 27.31], [3.12, 8.5, 27.26], [1.42, 9.58, 27.12]], "relaxed_positions_A": [[2.63, 5.53, 6.79], [0.0, 3.36, 8.35], [2.62, 3.78, 8.41], [0.0, 14.63, 8.37], [2.62, 1.71, 10.04], [2.63, 5.49, 10.34], [0.0, 0.0, 12.06], [2.63, 0.0, 12.06], [0.0, 3.72, 12.06], [2.63, 5.58, 13.92], [2.63, 1.86, 13.92], [0.0, 3.72, 15.78], [2.63, 3.72, 15.78], [0.0, 0.0, 15.78], [2.63, 1.86, 17.64], [2.63, 5.58, 17.64], [-0.01, 0.06, 19.3], [2.62, 14.86, 19.44], [-0.02, 3.76, 19.38], [2.63, 5.35, 21.31], [2.56, 2.01, 21.26], [5.09, 3.52, 23.94], [2.47, 3.69, 23.26], [5.2, 0.22, 22.63], [2.23, 5.84, 24.74], [2.63, 12.96, 6.79], [0.0, 10.8, 8.35], [2.62, 11.21, 8.41], [0.0, 7.2, 8.37], [2.62, 9.15, 10.04], [2.63, 12.92, 10.34], [0.0, 7.44, 12.06], [2.63, 7.44, 12.06], [0.0, 11.15, 12.06], [2.63, 13.01, 13.92], [2.63, 9.3, 13.92], [0.0, 11.15, 15.78], [2.63, 11.15, 15.78], [0.0, 7.44, 15.78], [2.63, 9.3, 17.64], [2.63, 13.01, 17.64], [5.24, 7.41, 19.45], [2.61, 7.46, 19.66], [-0.01, 11.13, 19.63], [2.64, 13.26, 21.32], [2.57, 9.2, 21.46], [0.64, 12.74, 24.83], [3.26, 13.36, 25.27], [4.07, 9.65, 24.65], [2.46, 1.25, 24.71], [3.14, 13.5, 39.21], [4.99, 0.7, 39.22], [1.43, 14.53, 39.36], [2.33, 0.93, 37.84], [0.54, 13.27, 37.83], [4.07, 12.06, 37.91], [4.92, 0.92, 36.31], [3.2, 13.28, 36.31], [1.44, 14.54, 36.31], [0.57, 13.29, 34.78], [2.3, 0.91, 34.79], [4.07, 14.54, 34.79], [4.95, 0.92, 33.27], [3.18, 13.28, 33.27], [1.44, 12.06, 33.27], [2.3, 0.91, 31.74], [0.56, 13.28, 31.74], [4.06, 14.53, 31.75], [3.19, 13.26, 30.21], [4.92, 0.91, 30.24], [1.43, 14.51, 30.21], [2.28, 0.96, 28.67], [0.53, 13.24, 28.68], [4.04, 12.07, 28.59], [4.95, 0.75, 27.4], [3.12, 13.44, 27.1], [1.4, 14.56, 27.23], [3.14, 3.58, 39.21], [4.99, 5.66, 39.22], [1.43, 4.62, 39.36], [2.33, 5.88, 37.84], [0.54, 3.36, 37.83], [4.07, 2.14, 37.91], [4.92, 5.88, 36.31], [3.2, 3.36, 36.31], [1.44, 4.62, 36.31], [0.57, 3.37, 34.78], [2.3, 5.87, 34.79], [4.07, 4.62, 34.79], [4.95, 5.88, 33.27], [3.18, 3.37, 33.27], [1.44, 2.14, 33.27], [2.32, 5.88, 31.74], [0.56, 3.37, 31.74], [4.07, 4.63, 31.75], [3.2, 3.37, 30.23], [4.94, 5.89, 30.21], [1.44, 4.62, 30.23], [2.32, 5.9, 28.68], [0.56, 3.34, 28.69], [4.05, 2.15, 28.68], [4.98, 5.66, 27.37], [3.14, 3.54, 27.34], [1.44, 4.62, 27.23], [3.14, 8.54, 39.21], [4.99, 10.62, 39.22], [1.43, 9.57, 39.36], [2.33, 10.84, 37.84], [0.54, 8.31, 37.83], [4.07, 7.1, 37.91], [4.92, 10.84, 36.31], [3.2, 8.32, 36.31], [1.44, 9.58, 36.31], [0.57, 8.33, 34.78], [2.3, 10.83, 34.79], [4.07, 9.58, 34.79], [4.95, 10.83, 33.27], [3.18, 8.33, 33.27], [1.44, 7.1, 33.27], [2.31, 10.84, 31.74], [0.56, 8.32, 31.74], [4.07, 9.58, 31.75], [3.2, 8.33, 30.22], [4.93, 10.84, 30.22], [1.43, 9.58, 30.23], [2.29, 10.87, 28.66], [0.57, 8.32, 28.68], [4.07, 7.13, 28.63], [4.97, 10.61, 27.34], [3.14, 8.47, 27.31], [1.44, 9.58, 27.21]], "largest_force_eV_per_A": 0.058}, "notes_on_the_results": {"warnings": ["The slab of K₃OI carries a field, by which its levels are put 0.59 eV lower at the interface than in its middle. The values are less sure for that.", "Alone, the slab of K₃OI has states deep in its gap, as a face that isn't fully reconstructed does. Its bare levels, the dipole and the work may therefore be far from a real surface's, and so may the line-up where the crystals hardly bond.", "A negative barrier's size isn't reliable, since the edges were corrected after the charge had settled, and the k-mesh misses the band's extremum. It means that there is little or no barrier, and that the other is about the gap.", "The joined cell has rearranged, moving an atom of K in K₃OI by 3.1 Å, and another search could end elsewhere.", "The crystals have begun to react or mix, and the values include that. These atoms have lost at least half of their shortest bonds to their own crystal, and are bonded to the other: 1 I of K₃OI (from K to Ta)."]}, "run_times": ["structure search with the learned potential PET-MAD and D3 (131 atoms): 376 s on 16 vCPUs (AMD EPYC).", "r²SCAN+rVV10 potentials and edges of a bulk crystal in our DFT code (5 atoms): 9 s on 16 vCPUs (AMD EPYC).", "HSE06 band edges of a bulk crystal in our DFT code (5 atoms): 16 s on 16 vCPUs (Intel Xeon).", "r²SCAN+rVV10 relaxation of a slab in our DFT code, 2 runs (131 atoms): 4,146 to 5,080 s each on 16 vCPUs (AMD EPYC).", "r²SCAN+rVV10 single point of a slab in our DFT code (131 atoms): 2,536 s on 16 vCPUs (AMD EPYC).", "r²SCAN+rVV10 relaxation of a slab in our DFT code, 2 runs (50 to 81 atoms): 89 to 164 s each on 16 vCPUs (AMD EPYC).", "r²SCAN+rVV10 single point of a slab in our DFT code, 2 runs (50 to 81 atoms): 46 to 74 s each on 16 vCPUs (AMD EPYC)."]}